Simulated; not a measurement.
{"subject": "Diffusion of P in place of Rh, with one Rh vacancy, along the Σ3 (111)[1-10] symmetric tilt boundary of RhAl (CsCl type)", "series": ["Vacancies, alone or with a guest, diffusing along the Σ3 (111)[1-10] symmetric tilt boundary of RhAl (CsCl type), in which the moving element changes", "Diffusion of P in place of Rh, with one Rh vacancy, along grain boundaries of RhAl (CsCl type), in which the boundary changes"], "method": "Plane-wave PAW r²SCAN, at a cutoff of 450 eV, with no spin–orbit coupling, zero-point energy, tunnelling or entropy. The periodic cell has 112 sites and one defect, 8.4 Å from its images. Its size is fixed, as are the atoms at its second boundary, 12.4 Å away. The perfect crystal's cell has 128 sites, and meshes that are about as dense. The perfect crystal's lowest form was also relaxed in r²SCAN in a cell of 432 sites. That changes its lowest energy by -0.10 eV in r²SCAN, and the segregation energies count from there. PBEsol and RPBE take r²SCAN's change. The perfect crystal's barriers are still the smaller cell's. A learned potential proposed the defect's forms and the hops between them, some of several atoms at once, within about 4.5 Å of the boundary. An optimiser of ours then relaxed on r²SCAN's forces the forms that might be lowest, and the forms and saddles of the lowest routes, aiming at 0.03 eV/Å, on 6 k-points and with a Gaussian smearing of 0.25 eV. Those runs had no spin. It passed by those of the host's hops that the potential, corrected by the case's DFT results, put about 0.3 eV or more under their route's top. Hops in which atoms pass from site to site in a ring round the cell, or that take an antisite about half its width from the rest of the defect, were left out. Each relaxed hop was traced from end to end, in steps that move no atom by more than about 1 Å, so a short one may have no points but its ends and its top. No frequencies were calculated. Each energy is a single point on 39 k-points, with a search for lower electronic states, extrapolated from a smearing of 0.15 eV. There the program solves a few k-points and interpolates to the rest, and the search's trials take a coarser mesh. The other methods are such single points on r²SCAN's deciding structures, on 39 k-points, scaled to their own volume of RhAl: PBEsol (360 eV, lengths × 0.9977) and RPBE (360 eV, lengths × 1.0142). Lengths, charges and moments are r²SCAN's. A route is a chain of hops that carries P on without end, at least partly along the named direction, and its migration barrier is its highest point over that defect's lowest form. A guest and its vacancy or extra atom travel together, within about half the cell's width, so routes on which they part are left out. Of the host's atoms only Rh was sent from site to site, so forms and routes with antisites weren't sought, though any that turned up count. They could raise or lower the barrier. Each migration barrier counts from the lowest state in its own cell, so where the boundary binds the mover it can have a higher one than the crystal and still carry more.", "known_errors": "In random cases without a gap, a second search, twice as hard and on another potential, changed the easiest direction's value by 0.03 eV on average (2% of the mean value), and by over 0.1 eV in 4 of 32, and the other direction's by 0.02 eV on average (1% of the mean value), and by over 0.1 eV in 3 of 32. In tests, mostly of metals' grain boundaries, a new search in a cell of about twice the area changed the easiest direction's value by 0.15 eV on average (8% of the mean value), and by over 0.1 eV in 7 of 12, and the other direction's by 0.13 eV on average (6% of the mean value), and by over 0.1 eV in 3 of 11. One ordered boundary or interface at 0 K isn't a real one, which is more disordered and has many routes. ", "lab_check": "Too few measurements could be compared to pass or fail our migration barriers in conducting compounds. The mean error of r²SCAN was 1.56 eV for 3 loosely measured activation energies of guests in films of TiN (205% of their size, with all of ours too high). Such measurements disagree widely, and a film may have open gaps between its grains.", "clean_boundary": {"method": "r²SCAN", "crystal": "CsCl type", "sigma": 3, "disorientation_deg": 60.0, "energy_J_m2": 1.667, "excess_volume_A": 0.4, "work_of_separation_J_m2": 3.26, "roomiest_hole_radius_A": 2.08, "roomiest_hole_radius_in_the_bulk_A": 1.67, "repeat_in_coincidence_cells": 1, "found_by": "A search of 989 trials on interatomic potentials, ranked by the learned PET-MAD, varied the grains' slide, the boundary's number of atoms and its repeat, at the crystal's composition. r²SCAN relaxed the lowest candidates, and this is the lowest of those that ended soundly, or the simplest that ties with it."}, "in_the_perfect_crystal": [{"defect": "P in place of Rh, with one Rh vacancy", "searched": {"PET-MAD": {"starts": 20, "forms": 5, "paths": 10}, "r²SCAN": {"forms": 4, "paths": 3, "further_tops_looked_at": 1}}, "forms": [{"form": "A", "P": {"neighbours_A": {"Al": [2.49, 2.53, 2.53, 2.54, 2.77, 2.78, 2.78], "Rh": [2.55, 2.56, 2.56]}, "next_atom_beyond_those_A": 3.1, "Voronoi_volume_A3": 13.5, "from_the_nearest_Rh_site_A": 0.63, "Bader_charge_e": -1.37}, "emptiest_Rh_site_before_it_was_emptied": {"neighbours_A": {"Al": [2.58, 2.58, 2.58, 2.58, 2.58, 2.58, 2.58, 2.58], "Rh": [2.98, 2.98, 2.98, 2.98, 2.98, 2.98]}, "next_atom_beyond_those_A": 4.21, "Voronoi_volume_A3": 13.2}, "nearest_atom_to_that_site_now_A": 2.04, "P_to_that_A": 4.53, "over_the_lowest_form_eV": {"r²SCAN": 0.0}}, {"form": "B", "P": {"neighbours_A": {"Al": [2.49, 2.5, 2.51, 2.53, 2.65, 2.67, 2.68, 2.7], "Rh": [2.93, 2.94, 3.01, 3.02]}, "next_atom_beyond_those_A": 3.27, "Voronoi_volume_A3": 13.7, "from_the_nearest_Rh_site_A": 0.2, "Bader_charge_e": -1.9}, "emptiest_Rh_site_before_it_was_emptied": {"neighbours_A": {"Al": [2.58, 2.58, 2.58, 2.58, 2.58, 2.58, 2.58, 2.58], "Rh": [2.98, 2.98, 2.98, 2.98, 2.98, 2.98]}, "next_atom_beyond_those_A": 4.21, "Voronoi_volume_A3": 13.2}, "nearest_atom_to_that_site_now_A": 2.48, "P_to_that_A": 2.78, "over_the_lowest_form_eV": {"r²SCAN": 0.05}}, {"form": "C", "P": {"neighbours_A": {"Al": [2.4, 2.52, 2.56, 2.57, 2.7, 2.7, 2.76, 2.94], "Rh": [2.64, 2.65, 2.69]}, "next_atom_beyond_those_A": 3.29, "Voronoi_volume_A3": 13.4, "from_the_nearest_Rh_site_A": 0.46, "Bader_charge_e": -1.5}, "emptiest_Rh_site_before_it_was_emptied": {"neighbours_A": {"Al": [2.58, 2.58, 2.58, 2.58, 2.58, 2.58, 2.58, 2.58], "Rh": [2.98, 2.98, 2.98, 2.98, 2.98, 2.98]}, "next_atom_beyond_those_A": 4.21, "Voronoi_volume_A3": 13.2}, "nearest_atom_to_that_site_now_A": 2.35, "P_to_that_A": 3.82, "over_the_lowest_form_eV": {"r²SCAN": 0.18}}], "main_hops": [{"hop": 1, "between_forms": ["C", "C"], "atoms_that_move_A": [["P", 3.44]], "P_at_the_top": {"neighbours_A": {"Al": [2.09, 2.09], "Rh": [2.27, 2.27]}, "next_atom_beyond_those_A": 3.25, "Voronoi_volume_A3": 15.3, "Bader_charge_e": -1.36}, "top_over_its_two_ends_eV": {"r²SCAN": [2.59, 2.59]}, "top_over_the_lowest_form_eV": {"r²SCAN": 2.77}}, {"hop": 2, "between_forms": ["B", "C"], "atoms_that_move_A": [["Rh", 3.01]], "Rh_at_the_top": {"neighbours_A": {"Al": [2.32, 2.32, 2.38, 2.38], "P": [2.59]}, "next_atom_beyond_those_A": 3.09, "Voronoi_volume_A3": 16.5, "Bader_charge_e": -1.56}, "top_over_its_two_ends_eV": {"r²SCAN": [3.49, 3.35]}, "top_over_the_lowest_form_eV": {"r²SCAN": 3.53}}], "lowest_route_in_any_direction": {"hops_in_a_repeat": 4, "repeat_A": 2.98, "highest_hop": 2, "migration_barrier_eV": {"r²SCAN": 3.53, "PBEsol": 3.49, "RPBE": 3.1}}}], "at_the_boundary": [{"defect": "P in place of Rh, with one Rh vacancy", "searched": {"PET-MAD": {"starts": 47, "forms": 38, "paths": 167}, "r²SCAN": {"forms": 9, "paths": 6, "further_tops_looked_at": 3}}, "forms": [{"form": "A", "P": {"height_A": 0.0, "neighbours_A": {"Rh": [2.44, 2.44, 2.44], "Al": [2.71, 2.71, 2.71, 2.71, 2.71, 2.71]}, "next_atom_beyond_those_A": 3.63, "Voronoi_volume_A3": 15.9, "from_the_nearest_Rh_site_A": 1.93}, "emptiest_Rh_site_before_it_was_emptied": {"height_A": 1.93, "neighbours_A": {"Al": [2.53, 2.53, 2.53, 2.55, 2.55, 2.55, 2.55], "Rh": [2.99, 2.99, 2.99, 3.11, 3.11, 3.11]}, "next_atom_beyond_those_A": 3.87, "Voronoi_volume_A3": 14.4}, "nearest_atom_to_that_site_now_A": 1.94, "P_to_that_A": 1.94, "over_the_lowest_form_eV": {"r²SCAN": 0.0}}, {"form": "B", "P": {"height_A": 0.49, "neighbours_A": {"Rh": [2.36, 2.46, 2.5, 2.5], "Al": [2.64, 2.69, 2.7, 2.96, 2.96]}, "next_atom_beyond_those_A": 3.07, "Voronoi_volume_A3": 14.6, "from_the_nearest_Rh_site_A": 1.44}, "emptiest_Rh_site_before_it_was_emptied": {"height_A": 1.93, "neighbours_A": {"Al": [2.53, 2.53, 2.53, 2.55, 2.55, 2.55, 2.55], "Rh": [2.99, 2.99, 2.99, 3.11, 3.11, 3.11]}, "next_atom_beyond_those_A": 3.87, "Voronoi_volume_A3": 14.4}, "nearest_atom_to_that_site_now_A": 2.23, "P_to_that_A": 4.45, "over_the_lowest_form_eV": {"r²SCAN": 0.39}}, {"form": "C", "P": {"height_A": 0.4, "neighbours_A": {"Rh": [2.34, 2.75, 2.78], "Al": [2.5, 2.52, 2.72, 2.82, 2.84]}, "next_atom_beyond_those_A": 3.18, "Voronoi_volume_A3": 17.2, "from_the_nearest_Rh_site_A": 1.56}, "emptiest_Rh_site_before_it_was_emptied": {"height_A": 0.0, "neighbours_A": {"Al": [2.71, 2.71, 2.72, 2.72, 2.72, 2.72, 2.72, 2.72], "Rh": [3.11, 3.11, 3.11, 3.11, 3.11, 3.11]}, "next_atom_beyond_those_A": 4.21, "Voronoi_volume_A3": 16.2}, "nearest_atom_to_that_site_now_A": 2.18, "P_to_that_A": 2.18, "over_the_lowest_form_eV": {"r²SCAN": 0.82}}, {"form": "D", "P": {"height_A": 0.08, "neighbours_A": {"Rh": [2.32, 2.39], "Al": [2.49, 2.49, 2.69, 2.7, 2.9]}, "next_atom_beyond_those_A": 3.08, "Voronoi_volume_A3": 16.7, "from_the_nearest_Rh_site_A": 1.21}, "emptiest_Rh_site_before_it_was_emptied": {"height_A": 1.93, "neighbours_A": {"Al": [2.53, 2.53, 2.53, 2.55, 2.55, 2.55, 2.55], "Rh": [2.99, 2.99, 2.99, 3.11, 3.11, 3.11]}, "next_atom_beyond_those_A": 3.87, "Voronoi_volume_A3": 14.4}, "nearest_atom_to_that_site_now_A": 2.17, "P_to_that_A": 4.76, "over_the_lowest_form_eV": {"r²SCAN": 1.07}}], "main_hops": [{"hop": 1, "between_forms": ["D", "D"], "atoms_that_move_A": [["P", 2.08]], "P_at_the_top": {"height_A": 0.48, "neighbours_A": {"Al": [2.4, 2.48, 2.5], "Rh": [2.51, 2.53]}, "next_atom_beyond_those_A": 3.28, "Voronoi_volume_A3": 17.4}, "top_over_its_two_ends_eV": {"r²SCAN": [0.44, 0.44]}, "top_over_the_lowest_form_eV": {"r²SCAN": 1.51}}, {"hop": 2, "between_forms": ["B", "C"], "atoms_that_move_A": [["Rh", 3.2]], "Rh_at_the_top": {"height_A": 0.56, "neighbours_A": {"Al": [2.42, 2.43, 2.67, 2.72, 2.73, 2.74], "Rh": [2.72, 2.92, 3.01], "P": [2.97]}, "next_atom_beyond_those_A": 3.56, "Voronoi_volume_A3": 16.3}, "top_over_its_two_ends_eV": {"r²SCAN": [1.51, 1.08]}, "top_over_the_lowest_form_eV": {"r²SCAN": 1.9}}], "lowest_route_along_[1-10]": {"hops_in_a_repeat": 15, "repeat_A": {"[1-10]": 2.1, "[11-2]": 3.65}, "highest_hop": 2, "migration_barrier_eV": {"r²SCAN": 1.9, "PBEsol": 1.82, "RPBE": 1.55}}, "lowest_route_along_[11-2]": {"hops_in_a_repeat": 15, "repeat_A": {"[1-10]": 2.1, "[11-2]": 3.65}, "highest_hop": 2, "migration_barrier_eV": {"r²SCAN": 1.9, "PBEsol": 1.82, "RPBE": 1.55}}}], "result": {"in the perfect crystal": {"migration_barrier_eV": {"r²SCAN": 3.53, "PBEsol": 3.49, "RPBE": 3.1}}, "along [1-10]": {"migration_barrier_eV": {"r²SCAN": 1.9, "PBEsol": 1.82, "RPBE": 1.55}}, "along [11-2]": {"migration_barrier_eV": {"r²SCAN": 1.9, "PBEsol": 1.82, "RPBE": 1.55}}, "segregation_energy_eV_negative_if_bound": {"r²SCAN": -2.47, "PBEsol": -2.3, "RPBE": -2.02}, "easiest_top_over_the_lowest_state_in_the_perfect_crystal_eV": {"r²SCAN": -0.58, "PBEsol": -0.48, "RPBE": -0.47}, "easiest_direction_less_the_perfect_crystal_eV": {"r²SCAN": -1.64, "PBEsol": -1.67, "RPBE": -1.54}, "agreement": "The methods agree on the sign. In r²SCAN, PBEsol and RPBE the migration barrier is lower along the boundary. They span 0.13 eV, or 8% of the largest.", "with_the_segregation_energy_counted": {"about": "That difference plus the segregation energy is the change in the activation energy of the flux that this defect carries, while it's dilute and in equilibrium with the perfect crystal. A strongly bound one soon fills its sites, and then gains less. Another defect may carry more.", "easiest_direction_less_the_perfect_crystal_eV": {"r²SCAN": -4.11, "PBEsol": -3.98, "RPBE": -3.56}, "agreement": "The methods agree on the sign. In r²SCAN, PBEsol and RPBE that flux has a lower activation energy along the boundary. They span 0.55 eV, or 13% of the largest."}, "log10_rates": {"about": "The common logarithm of (kT/h) exp(−E/kT), per second, with that migration barrier as E. The prefactor is assumed, and entropies and correlation are left out, so it may be off by a few powers of ten. It's for a defect that is already there.", "at_100_C": {"easiest direction": {"r²SCAN": -12.8, "PBEsol": -11.7, "RPBE": -8.0, "spread": 4.8}, "perfect crystal": {"r²SCAN": -34.8, "PBEsol": -34.2, "RPBE": -29.0, "spread": 5.8}}, "at_400_C": {"easiest direction": {"r²SCAN": -1.1, "PBEsol": -0.5, "RPBE": 1.5, "spread": 2.6}, "perfect crystal": {"r²SCAN": -13.3, "PBEsol": -13.0, "RPBE": -10.1, "spread": 3.2}}}}, "structures": {"of": "P in place of Rh, with one Rh vacancy, at the boundary, relaxed in r²SCAN", "cell_A": [[8.4246, 0.0, 0.0], [4.2123, 7.2959, 0.0], [0.0, 0.0, 24.8671]], "boundary_at_z_A": 12.43, "symbols": "Al Al Al Al Al Al Al Al Rh Rh Rh Rh Rh Rh Rh Rh Rh Rh Rh Rh Al Al Al Al Al Al Al Al Al Al Al Al Al Al Al Al Al Al Al Al Al Al Al Al Al Al Al Al Al Al Al Al Al Al Al Al Al Al Al Al Al Al Al Al Al Al Al Al Rh Rh Rh Rh Rh Rh Rh Rh Rh Rh Rh Rh Rh Rh Rh Rh Rh Rh Rh Rh Rh Rh Rh Rh Rh Rh Rh Rh Rh Rh Rh Rh Rh Rh Rh Rh Rh Rh Rh Rh Rh Rh P", "lowest_form_A": [[0.0, 0.0, 1.22], [0.0, 0.0, 23.64], [2.11, 3.65, 1.22], [2.11, 3.65, 23.64], [4.21, 0.0, 1.22], [4.21, 0.0, 23.64], [6.32, 3.65, 1.22], [6.32, 3.65, 23.64], [2.11, 1.22, 0.0], [4.21, 2.43, 1.93], [4.21, 2.43, 22.93], [4.21, 4.86, 0.0], [6.32, 6.08, 1.93], [6.32, 6.08, 22.93], [6.32, 1.22, 0.0], [8.43, 2.43, 1.93], [8.43, 2.43, 22.93], [8.43, 4.86, 0.0], [10.53, 6.08, 1.93], [10.53, 6.08, 22.93], [2.11, 1.22, 2.72], [4.21, 2.43, 4.48], [0.0, -0.0, 6.22], [2.11, 1.21, 8.05], [4.18, 2.41, 9.7], [0.02, 0.01, 11.18], [0.03, 0.01, 13.69], [4.18, 2.41, 15.17], [2.11, 1.21, 16.82], [0.0, -0.0, 18.65], [4.21, 2.43, 20.39], [2.11, 1.22, 22.15], [4.21, 4.86, 2.71], [6.32, 6.08, 4.48], [2.11, 3.64, 6.22], [4.21, 4.86, 7.94], [6.32, 6.12, 9.7], [2.11, 3.61, 11.18], [2.11, 3.61, 13.68], [6.32, 6.12, 15.17], [4.21, 4.86, 16.92], [2.11, 3.64, 18.65], [6.32, 6.08, 20.39], [4.21, 4.86, 22.16], [6.32, 1.22, 2.71], [8.43, 2.43, 4.48], [4.21, -0.0, 6.22], [6.32, 1.21, 7.94], [8.46, 2.41, 9.7], [4.18, 0.01, 11.18], [4.19, 0.01, 13.68], [8.46, 2.41, 15.17], [6.32, 1.21, 16.92], [4.21, -0.0, 18.65], [8.43, 2.43, 20.39], [6.32, 1.22, 22.16], [8.42, 4.86, 2.71], [10.53, 6.08, 4.47], [6.32, 3.65, 6.22], [8.43, 4.86, 7.94], [10.53, 6.08, 9.7], [6.32, 3.64, 11.2], [6.32, 3.64, 13.67], [10.53, 6.08, 15.17], [8.43, 4.86, 16.92], [6.32, 3.65, 18.65], [10.53, 6.08, 20.39], [8.42, 4.86, 22.16], [0.0, -0.0, 3.68], [2.11, 1.22, 5.37], [4.21, 2.42, 7.07], [-0.01, -0.01, 8.75], [4.22, 2.43, 12.44], [-0.01, -0.01, 16.12], [4.21, 2.42, 17.79], [2.11, 1.22, 19.5], [0.0, 0.0, 21.19], [2.11, 3.65, 3.68], [4.22, 4.86, 5.35], [6.32, 6.08, 7.07], [2.11, 3.66, 8.75], [4.21, 4.86, 10.49], [6.32, 6.07, 12.43], [4.21, 4.86, 14.38], [2.11, 3.66, 16.12], [6.32, 6.08, 17.79], [4.22, 4.86, 19.52], [2.11, 3.65, 21.19], [4.21, -0.0, 3.68], [6.32, 1.22, 5.35], [8.43, 2.42, 7.07], [4.22, -0.01, 8.75], [6.32, 1.21, 10.49], [8.42, 2.43, 12.43], [6.32, 1.21, 14.38], [4.22, -0.01, 16.12], [8.43, 2.42, 17.79], [6.32, 1.22, 19.52], [4.21, -0.0, 21.19], [6.32, 3.65, 3.67], [8.42, 4.86, 5.35], [10.53, 6.08, 7.03], [6.32, 3.64, 8.75], [8.42, 4.86, 10.49], [10.53, 6.08, 12.43], [8.42, 4.86, 14.38], [6.32, 3.64, 16.12], [10.53, 6.08, 17.84], [8.42, 4.86, 19.52], [6.32, 3.65, 21.19], [2.11, 1.21, 12.44]], "top_of_the_easiest_route_A": [[0.0, 0.0, 1.22], [0.0, 0.0, 23.64], [2.11, 3.65, 1.22], [2.11, 3.65, 23.64], [4.21, 0.0, 1.22], [4.21, 0.0, 23.64], [6.32, 3.65, 1.22], [6.32, 3.65, 23.64], [2.11, 1.22, 0.0], [4.21, 2.43, 1.93], [4.21, 2.43, 22.93], [4.21, 4.86, 0.0], [6.32, 6.08, 1.93], [6.32, 6.08, 22.93], [6.32, 1.22, 0.0], [8.43, 2.43, 1.93], [8.43, 2.43, 22.93], [8.43, 4.86, 0.0], [10.53, 6.08, 1.93], [10.53, 6.08, 22.93], [2.12, 1.22, 2.71], [4.23, 2.44, 4.48], [0.04, 0.01, 6.19], [2.15, 1.22, 8.03], [4.21, 2.46, 9.7], [-0.04, 0.16, 11.1], [-0.13, -0.05, 13.61], [4.14, 2.42, 15.19], [2.05, 1.2, 16.95], [-0.04, -0.01, 18.66], [4.19, 2.42, 20.4], [2.1, 1.21, 22.16], [4.22, 4.86, 2.71], [6.34, 6.08, 4.48], [2.14, 3.65, 6.2], [4.26, 4.87, 8.0], [6.3, 6.07, 9.76], [2.56, 3.97, 11.14], [1.95, 3.7, 13.58], [6.24, 6.08, 15.18], [4.15, 4.85, 16.96], [2.07, 3.64, 18.66], [6.3, 6.07, 20.4], [4.2, 4.86, 22.17], [6.32, 1.22, 2.7], [8.45, 2.44, 4.47], [4.24, 0.01, 6.21], [6.35, 1.23, 7.9], [8.56, 2.46, 9.67], [4.3, 0.0, 11.15], [4.18, -0.02, 13.67], [8.35, 2.43, 15.17], [6.27, 1.21, 16.93], [4.18, -0.01, 18.67], [8.4, 2.42, 20.4], [6.31, 1.21, 22.16], [8.43, 4.87, 2.71], [10.55, 6.08, 4.46], [6.35, 3.66, 6.2], [8.48, 4.86, 7.92], [10.6, 6.12, 9.61], [6.44, 3.62, 11.14], [6.2, 3.69, 13.61], [10.45, 6.07, 15.19], [8.38, 4.85, 16.94], [6.28, 3.64, 18.66], [10.51, 6.07, 20.4], [8.42, 4.86, 22.16], [0.02, 0.0, 3.67], [2.15, 1.22, 5.35], [4.25, 2.44, 7.06], [0.03, 0.02, 8.7], [4.12, 2.47, 12.5], [2.02, 1.25, 14.33], [-0.04, -0.0, 16.12], [4.18, 2.42, 17.82], [2.08, 1.21, 19.52], [-0.02, -0.0, 21.2], [2.12, 3.65, 3.67], [4.25, 4.86, 5.34], [6.34, 6.09, 7.08], [2.18, 3.65, 8.71], [4.79, 5.25, 11.87], [4.08, 4.84, 14.47], [2.05, 3.6, 16.14], [6.28, 6.07, 17.82], [4.18, 4.86, 19.53], [2.09, 3.64, 21.2], [4.23, 0.0, 3.66], [6.34, 1.23, 5.33], [8.48, 2.44, 7.01], [4.24, -0.01, 8.73], [6.32, 1.25, 10.42], [8.25, 2.47, 12.52], [6.25, 1.23, 14.42], [4.15, -0.01, 16.14], [8.37, 2.42, 17.82], [6.29, 1.21, 19.52], [4.2, -0.01, 21.2], [6.34, 3.65, 3.66], [8.45, 4.88, 5.33], [10.58, 6.09, 7.01], [6.38, 3.66, 8.71], [8.56, 4.84, 10.43], [10.41, 6.17, 12.48], [8.34, 4.87, 14.45], [6.25, 3.65, 16.12], [10.49, 6.07, 17.82], [8.4, 4.86, 19.52], [6.3, 3.64, 21.2], [2.13, 0.47, 12.15]]}, "run_times": ["search for forms and paths on the learned potential PET-MAD (111 atoms): 995 s on 16 vCPUs (AMD EPYC).", "force constants on the learned potential PET-MAD, from which DFT's optimiser starts, 5 runs (111 atoms): 24 to 169 s each on 8 vCPUs (AMD EPYC, Intel Xeon).", "r²SCAN relaxations of forms, paths and saddles in the DFT code, 5 runs (111 atoms): 25 to 58 s each on one H100.", "search for forms and paths on the learned potential PET-MAD, 9 runs (111 to 127 atoms): 3 to 581 s each on 8 vCPUs (AMD EPYC, Intel Xeon).", "r²SCAN single point, with a search for lower electronic states, in the DFT code, 7 runs (111 to 112 atoms): 344 to 742 s each on 8 vCPUs (AMD EPYC, AMD EPYC 9755, Intel Xeon).", "PBEsol stresses of the perfect crystal, for its lattice, in the DFT code (2 atoms): 10 s on 16 vCPUs (AMD EPYC).", "PBEsol single point, with a search for lower electronic states, in the DFT code, 3 runs (111 to 112 atoms): 269 to 363 s each on 8 vCPUs (AMD EPYC 9755, Intel Xeon).", "RPBE stresses of the perfect crystal, for its lattice, in the DFT code (2 atoms): 8 s on 16 vCPUs (AMD EPYC).", "RPBE single point, with a search for lower electronic states, in the DFT code, 3 runs (111 to 112 atoms): 334 to 432 s each on 8 vCPUs (AMD EPYC, AMD EPYC 9755).", "r²SCAN relaxations of forms, paths and saddles in the DFT code, 7 runs (127 atoms): 351 to 1,057 s each on 8 vCPUs (AMD EPYC 9755, Intel Xeon).", "r²SCAN single point, with a search for lower electronic states, in the DFT code, 8 runs (127 to 432 atoms): 30 to 128 s each on one H100.", "PBEsol single point, with a search for lower electronic states, in the DFT code, 3 runs (127 atoms): 17 to 22 s each on one H100.", "RPBE single point, with a search for lower electronic states, in the DFT code, 3 runs (127 atoms): 18 to 25 s each on one H100.", "r²SCAN single point, with a search for lower electronic states, in the DFT code (128 atoms): 207 s on 16 vCPUs (AMD EPYC).", "PBEsol single point, with a search for lower electronic states, in the DFT code (128 atoms): 87 s on 16 vCPUs (AMD EPYC).", "RPBE single point, with a search for lower electronic states, in the DFT code (128 atoms): 80 s on 16 vCPUs (AMD EPYC).", "r²SCAN relaxation (127 atoms): 121 s on 8 vCPUs (Intel Xeon).", "r²SCAN relaxation (431 atoms): 15 s on one H100."]}